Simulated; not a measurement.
{"material": "Pnma SrH₂(001) on C2/c LaNbO₄(110)", "family": "junctions of semiconductors and insulators", "design": {"substrate": "LaNbO4", "film": "SrH2", "fit": 1}, "method": "One abrupt interface between two stoichiometric slabs in vacuum, at 0 K, with the film strained to the substrate. Indices are on the axes of each space group's standard setting. Each crystal was relaxed beforehand in r²SCAN+rVV10 in VASP. The learned potential PET-MAD ranked its faces and endings, and with D3 chose the arrangement, and but for magnetic metals and some other magnets set the film's thinning and inner displacements and each slab's far face, which DFT holds as they are. r²SCAN+rVV10 in our DFT code (PAW, 480 eV, dipole correction) relaxed up to 6 Å on each side of the interface, and the same atoms of each slab alone, for up to three pairs of endings. The values are those of the pair with the highest work of separation less the cost of its two cuts, which is the potential's less what the bare slabs gain in DFT. Band edges are those of the unstrained bulk crystals in HSE06, plus any spin–orbit shift from r²SCAN in VASP, lined up by the atoms' potentials in each slab's middle, and followed to the interface along any field there.", "check_against_measurements": {"summary": "The valence offsets were compared with published measurements on 103 pairs, whatever face was measured, and the conduction offsets on 40, many of them derived from measured gaps. They were 0.91 and 0.93 eV off (root mean square). Half of the valence offsets were within 0.38 eV, but 19 missed by over 1 eV, and the worst by 3.9 eV. Sorted afterwards, those with a face that is said to be made neutral by a partly filled plane, or with a warning of a field, did no better than predicting no change, and those with a gap of over 6 eV were about 1.2 eV off. The work and the dipole are unchecked. About a fifth of the library was added after this comparison: most of its magnets, ordered alloys and semimetals, every crystal of over 24 atoms, and those with Pr, Nd or a noble gas.", "properties": {"valence offset": {"bar": "missed, with a mean error in a change of 0.92 eV, against a bar of 0.35 and 1.76 for predicting no change", "least_change_taken_as_resolved": "0.95 eV"}, "conduction offset": {"bar": "missed, with a mean error in a change of 0.70 eV, against a bar of 0.35 and 1.42 for predicting no change", "least_change_taken_as_resolved": "0.95 eV"}}}, "known_limit": "Our DFT code often warns that a k-mesh, which is shifted off Γ, lacks the crystal's symmetry. For 107 bulk crystals with that warning, the HSE06 gaps were within 0.1 eV of VASP's. Its effect on the slabs is untested.", "warnings": ["Nothing tests how far the two crystals would react in time, or whether this interface could be grown. Other faces, endings or oxygen contents can give very different values."], "substrate": {"formula": "LaNbO4", "space_group": "C2/c", "lattice_lengths_A": [7.321, 11.467, 5.193], "face": "(110)", "cells_in_the_ending": 1, "outer_planes_before_relaxing": "LaO, O at 0.5 Å, O at 0.8 Å, NbO at 1.4 Å", "on_the_relaxed_bare_face": "each element's outermost atom lies at a depth of 0.0 Å for O, 0.3 Å for La and 1.3 Å for Nb", "hse06_gap_eV": 5.26, "r2scan_rvv10_gap_without_spin_orbit_coupling_eV": 4.21, "spin_orbit_coupling_included": true, "bare_ionisation_energy_eV": 5.93, "bare_electron_affinity_eV": 0.67}, "film": {"formula": "SrH2", "space_group": "Pnma", "lattice_lengths_A": [6.319, 3.831, 7.287], "face": "(001)", "cells_in_the_ending": 1, "outer_planes_before_relaxing": "H, Sr at 0.5 Å, H at 0.8 Å, H at 1.8 Å", "on_the_relaxed_bare_face": "each element's outermost atom lies at a depth of 0.0 Å for H and 0.4 Å for Sr", "note": "The lattice lengths are the unstrained crystal's, and the bare levels the strained film's.", "hse06_gap_eV": 4.21, "r2scan_rvv10_gap_without_spin_orbit_coupling_eV": 3.66, "spin_orbit_coupling_included": true, "bare_ionisation_energy_eV": 5.06, "bare_electron_affinity_eV": 0.85}, "fit": "4 cells of SrH₂(001) on 3 of LaNbO₄(110), with [120] along [1-1-2], in 99.2 Å² and 264 atoms; the film is strained by +2.9% and −0.4% in the plane and −0.5% along its normal", "values": {"valence_offset_eV": 1.58, "conduction_offset_eV": 0.53, "work_of_separation_J_per_m2": 1.4, "shortest_distance_across_A": 2.36, "interface_dipole_eV": 0.7, "alignment": "staggered (type II), with the lower conduction edge in LaNbO₄ and the higher valence edge in SrH₂"}, "standard_errors": {}, "definitions": {"valence_offset_eV": "The film's valence edge less the substrate's.", "conduction_offset_eV": "The film's conduction edge less the substrate's.", "work_of_separation_J_per_m2": "The energy to part the interface into two relaxed slabs, with the film still strained.", "shortest_distance_across_A": "The shortest distance between an atom of the substrate and one of the film.", "interface_dipole_eV": "How far joining raises the film's levels against the substrate's, from where a common vacuum level puts them."}, "search": ["the learned potential PET-MAD, with D3's dispersion, relaxed 32 placings, and has a work of separation of 1.41 J/m² for this one", "LaNbO₄ ends, before relaxing and in one cell of its face, in LaO, O at 0.5 Å, O at 0.8 Å, NbO at 1.4 Å", "SrH₂ ends, before relaxing and in one cell of its face, in H, Sr at 0.5 Å, H at 0.8 Å, H at 1.8 Å"], "other_endings": [], "bonding": "shortest distance across 2.36 Å (H–La, the film's atom first); contacts within 1.17 times their covalent radii and 0.7 Å of both atoms' shortest: H–La 7.1 per nm² at 2.36–2.60 Å, Sr–O 8.1 per nm² at 2.44–2.77 Å", "structure": {"cell_A": [[-7.585, 6.368, 0.0], [-7.993, -6.368, 0.0], [0.0, 0.0, 50.4]], "symbols": "La O O O Nb O O Nb O O O La La O O O Nb O O Nb O O O La La O O O Nb O O Nb O O O La La O O O Nb O O Nb O O O La La O O O Nb O O Nb O O O La La O O O Nb O O Nb O O O La La O O O Nb O O Nb O O O La La O O O Nb O O Nb O O O La La O O O Nb O O Nb O O O La La O O O Nb O O Nb O O O La La O O O Nb O O Nb O O O La La O O O Nb O O Nb O O O La H Sr H H Sr H H Sr H H Sr H H Sr H H Sr H H Sr H H Sr H H Sr H H Sr H H Sr H H Sr H H Sr H H Sr H H Sr H H Sr H H Sr H H Sr H H Sr H H Sr H H Sr H H Sr H H Sr H H Sr H H Sr H H Sr H H Sr H H Sr H H Sr H H Sr H H Sr H H Sr H H Sr H H Sr H H Sr H H Sr H H Sr H H Sr H H Sr H H Sr H", "substrate_atoms": 144, "positions_from_the_learned_potential_A": [[-2.65, -1.84, 7.07], [-6.28, 0.06, 6.75], [-9.4, 2.34, 7.39], [-6.74, 2.99, 7.68], [-10.51, 0.95, 8.01], [-3.98, -0.37, 8.33], [-9.06, 4.52, 8.98], [-7.84, 3.08, 9.2], [-6.38, 1.13, 9.6], [-8.91, 1.83, 10.15], [-6.66, 3.81, 10.43], [-2.89, -0.45, 10.55], [-10.66, 2.21, 11.83], [-9.24, 4.27, 11.9], [-4.54, -0.1, 12.33], [-7.14, 0.56, 12.66], [-8.07, 4.96, 13.16], [-6.89, 3.55, 13.39], [-9.45, 2.14, 13.95], [-8.27, 0.73, 14.19], [-1.62, -1.24, 14.69], [-4.21, -0.58, 15.01], [-7.09, 1.42, 15.44], [-10.87, 3.48, 15.52], [-0.69, -0.21, 16.82], [-9.65, 1.86, 16.89], [-7.34, 3.85, 17.32], [-2.35, -1.85, 17.64], [-8.47, 2.55, 18.15], [-7.3, 1.14, 18.38], [-4.66, -0.27, 18.94], [-3.49, -1.68, 19.18], [-9.61, 2.71, 19.68], [-7.01, 3.38, 20.0], [-2.31, -0.99, 20.43], [-6.09, 1.07, 20.5], [-8.7, 3.77, 21.79], [-4.89, -0.55, 21.91], [-7.71, 1.48, 22.35], [-10.29, 2.08, 22.68], [-8.93, 0.18, 23.11], [-2.55, -1.23, 23.41], [-7.58, 3.69, 24.01], [-6.36, 2.29, 24.17], [-10.0, 0.26, 24.67], [-7.38, 0.99, 25.06], [-10.42, 2.94, 25.53], [-8.94, 5.13, 25.44], [-13.04, -1.84, 7.07], [-1.09, 0.06, 6.75], [-4.2, 2.34, 7.39], [-9.54, -3.37, 7.68], [-5.31, 0.95, 8.01], [-14.36, -0.37, 8.33], [-11.86, -1.85, 8.98], [-10.64, -3.28, 9.2], [-9.18, -5.24, 9.6], [-3.72, 1.83, 10.15], [-9.46, -2.56, 10.43], [-13.27, -0.45, 10.55], [-5.47, 2.21, 11.83], [-12.04, -2.1, 11.9], [-14.92, -0.1, 12.33], [-1.94, 0.56, 12.66], [-10.87, -1.41, 13.16], [-9.69, -2.82, 13.39], [-4.25, 2.14, 13.95], [-3.08, 0.73, 14.19], [-12.0, -1.24, 14.69], [-14.6, -0.58, 15.01], [-1.9, 1.42, 15.44], [-5.67, 3.48, 15.52], [-11.07, -0.21, 16.82], [-4.46, 1.86, 16.89], [-10.14, -2.51, 17.32], [-12.74, -1.85, 17.64], [-3.28, 2.55, 18.15], [-2.11, 1.14, 18.38], [-15.05, -0.27, 18.94], [-5.88, 4.69, 19.18], [-4.42, 2.71, 19.68], [-9.81, -2.99, 20.0], [-12.69, -0.99, 20.43], [-8.89, -5.3, 20.5], [-11.47, -2.64, 21.8], [-7.24, 5.79, 21.79], [-2.51, 1.43, 22.4], [-5.11, 2.06, 22.69], [-3.77, 0.17, 23.19], [-12.91, -1.31, 23.37], [-10.26, -2.72, 23.97], [-9.04, -4.16, 24.14], [-4.83, 0.18, 24.76], [-2.15, 1.06, 25.17], [-5.22, 2.99, 25.45], [-11.67, -1.39, 25.37], [-7.84, -1.84, 7.07], [-11.48, 0.06, 6.75], [-7.0, -4.03, 7.39], [-4.34, -3.37, 7.68], [-8.12, -5.42, 8.01], [-9.17, -0.37, 8.33], [-6.66, -1.85, 8.98], [-5.45, -3.28, 9.2], [-11.57, 1.13, 9.6], [-6.52, -4.54, 10.15], [-4.27, -2.56, 10.43], [-8.08, -0.45, 10.55], [-8.27, -4.16, 11.83], [-6.85, -2.1, 11.9], [-9.73, -0.1, 12.33], [-12.33, 0.56, 12.66], [-5.67, -1.41, 13.16], [-4.5, -2.82, 13.39], [-7.06, -4.23, 13.95], [-13.46, 0.73, 14.19], [-6.81, -1.24, 14.69], [-9.41, -0.58, 15.01], [-12.29, 1.42, 15.44], [-8.47, -2.88, 15.52], [-5.88, -0.21, 16.82], [-7.26, -4.51, 16.89], [-4.95, -2.51, 17.32], [-7.54, -1.85, 17.64], [-6.08, -3.82, 18.15], [-12.49, 1.14, 18.38], [-9.86, -0.27, 18.94], [-8.68, -1.68, 19.18], [-7.22, -3.65, 19.68], [-4.62, -2.99, 20.0], [-7.5, -0.99, 20.43], [-11.28, 1.06, 20.49], [-6.27, -2.64, 21.77], [-10.09, -0.54, 21.88], [-12.89, 1.43, 22.32], [-7.91, -4.25, 22.56], [-14.1, 0.13, 23.08], [-7.72, -1.24, 23.32], [-5.13, -2.78, 24.0], [-11.47, 2.2, 24.2], [-7.76, -6.08, 24.45], [-12.59, 0.89, 25.02], [-7.95, -3.46, 25.48], [-6.59, -1.42, 25.33], [-9.09, -0.2, 43.65], [-6.95, 4.82, 43.22], [-7.04, 2.41, 43.18], [-8.92, 4.08, 42.01], [-9.0, 1.67, 41.87], [-14.91, -0.13, 41.22], [-7.0, 3.08, 40.24], [-8.89, 4.88, 39.76], [-9.02, 0.97, 39.5], [-6.94, 5.48, 38.48], [-7.06, 1.55, 38.2], [-8.95, 3.39, 37.7], [-9.05, 0.2, 36.67], [-6.96, 4.74, 36.18], [-7.04, 2.29, 35.89], [-8.92, 4.14, 34.86], [-8.99, 1.7, 34.57], [-14.9, -0.13, 34.08], [-7.01, 3.05, 33.05], [-8.89, 4.89, 32.55], [-9.02, 0.96, 32.27], [-6.93, 5.43, 31.26], [-7.07, 1.55, 30.91], [-8.94, 3.38, 30.49], [-9.04, 0.16, 29.52], [-6.92, 4.66, 28.94], [-6.9, 2.24, 28.5], [-8.83, 3.94, 27.56], [-9.05, 1.38, 27.01], [-15.33, -0.12, 27.17], [-5.2, -0.2, 43.65], [-11.05, -1.55, 43.22], [-3.14, 2.41, 43.18], [-5.02, 4.08, 42.01], [-5.11, 1.67, 41.87], [-11.01, -0.13, 41.22], [-11.1, -3.29, 40.24], [-12.99, -1.49, 39.76], [-5.13, 0.97, 39.5], [-11.04, -0.89, 38.48], [-3.17, 1.55, 38.2], [-5.05, 3.39, 37.7], [-5.15, 0.2, 36.67], [-11.06, -1.63, 36.18], [-3.14, 2.29, 35.89], [-5.02, 4.14, 34.86], [-5.1, 1.7, 34.57], [-11.01, -0.13, 34.08], [-11.11, -3.31, 33.05], [-12.99, -1.48, 32.55], [-5.13, 0.96, 32.27], [-11.03, -0.85, 31.34], [-3.19, 1.51, 30.93], [-5.03, 3.43, 30.49], [-5.09, 0.06, 29.48], [-11.06, -1.54, 29.1], [-3.26, 2.41, 28.57], [-12.87, -1.59, 27.51], [-4.96, 1.28, 27.18], [-11.06, 0.01, 27.23], [-1.3, -0.2, 43.65], [-7.16, -1.55, 43.22], [-7.24, -3.96, 43.18], [-9.12, -2.29, 42.01], [-9.21, -4.7, 41.87], [-7.12, -0.13, 41.22], [-7.21, -3.29, 40.24], [-9.09, -1.49, 39.76], [-1.23, 0.97, 39.5], [-7.14, -0.89, 38.48], [-7.27, -4.81, 38.2], [-9.15, -2.98, 37.7], [-1.26, 0.2, 36.67], [-7.17, -1.63, 36.18], [-7.24, -4.07, 35.89], [-9.12, -2.22, 34.86], [-9.2, -4.67, 34.57], [-7.11, -0.13, 34.08], [-7.22, -3.31, 33.05], [-9.1, -1.48, 32.55], [-1.23, 0.96, 32.27], [-7.14, -0.87, 31.31], [-7.28, -4.87, 30.98], [-9.18, -2.98, 30.42], [-1.25, 0.25, 29.61], [-7.18, -1.66, 29.1], [-7.25, -4.04, 28.71], [-9.27, -2.0, 27.48], [-9.22, -4.58, 27.49], [-6.95, -0.18, 27.31], [-12.99, -0.2, 43.65], [-3.26, -1.55, 43.22], [-10.93, 2.41, 43.18], [-5.23, -2.29, 42.01], [-12.9, 1.67, 41.87], [-3.22, -0.13, 41.22], [-10.9, 3.08, 40.24], [-5.2, -1.49, 39.76], [-12.92, 0.97, 39.5], [-3.25, -0.89, 38.48], [-10.96, 1.55, 38.2], [-5.25, -2.98, 37.7], [-12.94, 0.2, 36.67], [-3.27, -1.63, 36.18], [-10.93, 2.29, 35.89], [-5.23, -2.22, 34.86], [-12.89, 1.7, 34.57], [-3.22, -0.13, 34.08], [-10.91, 3.05, 33.05], [-5.2, -1.48, 32.55], [-12.91, 0.96, 32.27], [-3.24, -0.94, 31.26], [-10.96, 1.55, 30.97], [-5.27, -2.98, 30.48], [-12.98, 0.21, 29.6], [-3.25, -1.8, 28.98], [-10.97, 2.21, 28.62], [-5.42, -2.34, 27.42], [-13.01, 1.46, 27.41], [-2.9, -0.22, 27.27]], "relaxed_positions_A": [[-2.65, -1.84, 7.07], [-6.28, 0.06, 6.75], [-9.4, 2.34, 7.39], [-6.74, 2.99, 7.68], [-10.51, 0.95, 8.01], [-3.98, -0.37, 8.33], [-9.06, 4.52, 8.98], [-7.84, 3.08, 9.2], [-6.38, 1.13, 9.6], [-8.91, 1.83, 10.15], [-6.66, 3.81, 10.43], [-2.89, -0.45, 10.55], [-10.66, 2.21, 11.83], [-9.24, 4.27, 11.9], [-4.54, -0.1, 12.33], [-7.14, 0.56, 12.66], [-8.07, 4.96, 13.16], [-6.89, 3.55, 13.39], [-9.45, 2.14, 13.95], [-8.27, 0.73, 14.19], [-1.62, -1.24, 14.69], [-4.21, -0.58, 15.01], [-7.09, 1.42, 15.44], [-10.87, 3.48, 15.52], [-0.69, -0.21, 16.82], [-9.65, 1.86, 16.89], [-7.34, 3.85, 17.32], [-2.35, -1.85, 17.64], [-8.47, 2.55, 18.15], [-7.3, 1.14, 18.38], [-4.66, -0.27, 18.94], [-3.49, -1.68, 19.18], [-9.61, 2.71, 19.68], [-7.01, 3.38, 20.0], [-2.31, -0.99, 20.43], [-6.09, 1.08, 20.52], [-8.69, 3.78, 21.82], [-4.88, -0.55, 21.91], [-7.72, 1.49, 22.34], [-10.3, 2.1, 22.68], [-8.92, 0.2, 23.13], [-2.56, -1.23, 23.42], [-7.57, 3.7, 24.02], [-6.35, 2.3, 24.17], [-10.01, 0.3, 24.66], [-7.41, 0.99, 25.02], [-10.48, 2.94, 25.57], [-8.96, 5.14, 25.47], [-13.04, -1.84, 7.07], [-1.09, 0.06, 6.75], [-4.2, 2.34, 7.39], [-9.54, -3.37, 7.68], [-5.31, 0.95, 8.01], [-14.36, -0.37, 8.33], [-11.86, -1.85, 8.98], [-10.64, -3.28, 9.2], [-9.18, -5.24, 9.6], [-3.72, 1.83, 10.15], [-9.46, -2.56, 10.43], [-13.27, -0.45, 10.55], [-5.47, 2.21, 11.83], [-12.04, -2.1, 11.9], [-14.92, -0.1, 12.33], [-1.94, 0.56, 12.66], [-10.87, -1.41, 13.16], [-9.69, -2.82, 13.39], [-4.25, 2.14, 13.95], [-3.08, 0.73, 14.19], [-12.0, -1.24, 14.69], [-14.6, -0.58, 15.01], [-1.9, 1.42, 15.44], [-5.67, 3.48, 15.52], [-11.07, -0.21, 16.82], [-4.46, 1.86, 16.89], [-10.14, -2.51, 17.32], [-12.74, -1.85, 17.64], [-3.28, 2.55, 18.15], [-2.11, 1.14, 18.38], [-15.05, -0.27, 18.94], [-5.88, 4.69, 19.18], [-4.42, 2.71, 19.68], [-9.81, -2.99, 20.0], [-12.69, -0.99, 20.43], [-8.89, -5.3, 20.52], [-11.46, -2.64, 21.82], [-7.22, 5.78, 21.8], [-2.51, 1.44, 22.4], [-5.11, 2.07, 22.69], [-3.77, 0.18, 23.2], [-12.93, -1.33, 23.38], [-10.24, -2.7, 23.99], [-9.03, -4.16, 24.16], [-4.85, 0.22, 24.75], [-2.18, 1.07, 25.15], [-5.24, 2.98, 25.48], [-11.67, -1.38, 25.41], [-7.84, -1.84, 7.07], [-11.48, 0.06, 6.75], [-7.0, -4.03, 7.39], [-4.34, -3.37, 7.68], [-8.12, -5.42, 8.01], [-9.17, -0.37, 8.33], [-6.66, -1.85, 8.98], [-5.45, -3.28, 9.2], [-11.57, 1.13, 9.6], [-6.52, -4.54, 10.15], [-4.27, -2.56, 10.43], [-8.08, -0.45, 10.55], [-8.27, -4.16, 11.83], [-6.85, -2.1, 11.9], [-9.73, -0.1, 12.33], [-12.33, 0.56, 12.66], [-5.67, -1.41, 13.16], [-4.5, -2.82, 13.39], [-7.06, -4.23, 13.95], [-13.46, 0.73, 14.19], [-6.81, -1.24, 14.69], [-9.41, -0.58, 15.01], [-12.29, 1.42, 15.44], [-8.47, -2.88, 15.52], [-5.88, -0.21, 16.82], [-7.26, -4.51, 16.89], [-4.95, -2.51, 17.32], [-7.54, -1.85, 17.64], [-6.08, -3.82, 18.15], [-12.49, 1.14, 18.38], [-9.86, -0.27, 18.94], [-8.68, -1.68, 19.18], [-7.22, -3.65, 19.68], [-4.62, -2.99, 20.0], [-7.5, -0.99, 20.43], [-11.28, 1.07, 20.5], [-6.27, -2.63, 21.79], [-10.07, -0.54, 21.88], [-12.9, 1.42, 22.31], [-7.91, -4.24, 22.57], [-14.08, 0.12, 23.09], [-7.74, -1.24, 23.33], [-5.13, -2.77, 24.0], [-11.47, 2.2, 24.22], [-7.77, -6.07, 24.45], [-12.63, 0.89, 24.99], [-7.95, -3.48, 25.51], [-6.6, -1.42, 25.35], [-9.11, -0.2, 43.68], [-6.97, 4.82, 43.25], [-7.05, 2.41, 43.21], [-8.94, 4.07, 42.04], [-9.02, 1.66, 41.9], [-14.92, -0.13, 41.25], [-7.02, 3.07, 40.27], [-8.91, 4.88, 39.78], [-9.04, 0.97, 39.53], [-6.95, 5.48, 38.51], [-7.08, 1.55, 38.23], [-8.96, 3.38, 37.73], [-9.06, 0.2, 36.7], [-6.98, 4.74, 36.2], [-7.05, 2.29, 35.92], [-8.93, 4.14, 34.88], [-9.01, 1.7, 34.6], [-14.92, -0.13, 34.11], [-7.03, 3.05, 33.07], [-8.91, 4.88, 32.58], [-9.04, 0.96, 32.3], [-6.95, 5.43, 31.27], [-7.08, 1.55, 30.92], [-8.95, 3.37, 30.49], [-9.06, 0.15, 29.53], [-6.94, 4.67, 28.96], [-6.91, 2.24, 28.49], [-8.82, 3.93, 27.56], [-9.06, 1.38, 27.03], [-15.34, -0.09, 27.18], [-5.21, -0.2, 43.68], [-11.07, -1.55, 43.25], [-3.16, 2.41, 43.21], [-5.04, 4.07, 42.04], [-5.12, 1.66, 41.9], [-11.03, -0.13, 41.25], [-11.12, -3.29, 40.27], [-13.0, -1.49, 39.78], [-5.14, 0.97, 39.53], [-11.05, -0.89, 38.51], [-3.19, 1.55, 38.23], [-5.07, 3.38, 37.73], [-5.17, 0.2, 36.7], [-11.08, -1.63, 36.2], [-3.16, 2.29, 35.92], [-5.04, 4.14, 34.88], [-5.12, 1.7, 34.6], [-11.02, -0.13, 34.11], [-11.13, -3.32, 33.07], [-13.01, -1.48, 32.58], [-5.14, 0.96, 32.3], [-11.05, -0.85, 31.34], [-3.21, 1.5, 30.95], [-5.04, 3.42, 30.49], [-5.11, 0.06, 29.52], [-11.1, -1.54, 29.1], [-3.3, 2.43, 28.55], [-12.91, -1.52, 27.51], [-4.97, 1.26, 27.19], [-11.09, 0.03, 27.24], [-1.32, -0.2, 43.68], [-7.17, -1.55, 43.25], [-7.26, -3.96, 43.21], [-9.14, -2.29, 42.04], [-9.22, -4.7, 41.9], [-7.14, -0.13, 41.25], [-7.22, -3.29, 40.27], [-9.11, -1.49, 39.78], [-1.25, 0.97, 39.53], [-7.16, -0.89, 38.51], [-7.28, -4.82, 38.23], [-9.17, -2.98, 37.73], [-1.27, 0.2, 36.7], [-7.18, -1.63, 36.2], [-7.26, -4.08, 35.92], [-9.14, -2.23, 34.88], [-9.22, -4.67, 34.6], [-7.13, -0.13, 34.11], [-7.23, -3.32, 33.07], [-9.11, -1.48, 32.58], [-1.25, 0.96, 32.3], [-7.16, -0.88, 31.32], [-7.29, -4.87, 31.0], [-9.2, -2.99, 30.39], [-1.28, 0.23, 29.61], [-7.2, -1.66, 29.1], [-7.27, -4.03, 28.72], [-9.36, -1.98, 27.41], [-9.24, -4.57, 27.51], [-6.96, -0.17, 27.32], [-13.0, -0.2, 43.68], [-3.28, -1.55, 43.25], [-10.95, 2.41, 43.21], [-5.25, -2.29, 42.04], [-12.91, 1.66, 41.9], [-3.24, -0.13, 41.25], [-10.91, 3.07, 40.27], [-5.22, -1.49, 39.78], [-12.93, 0.97, 39.53], [-3.26, -0.89, 38.51], [-10.97, 1.55, 38.23], [-5.27, -2.98, 37.73], [-12.96, 0.2, 36.7], [-3.29, -1.63, 36.2], [-10.95, 2.29, 35.92], [-5.24, -2.23, 34.88], [-12.91, 1.7, 34.6], [-3.24, -0.13, 34.11], [-10.92, 3.05, 33.07], [-5.22, -1.48, 32.58], [-12.93, 0.96, 32.3], [-3.26, -0.95, 31.26], [-10.97, 1.56, 30.99], [-5.29, -2.99, 30.48], [-13.02, 0.2, 29.62], [-3.26, -1.8, 28.99], [-10.99, 2.2, 28.62], [-5.42, -2.31, 27.41], [-13.05, 1.45, 27.39], [-2.89, -0.21, 27.29]], "largest_force_eV_per_A": 0.017}, "run_times": ["structure search with the learned potential PET-MAD and D3 (264 atoms): 532 s on 16 vCPUs (AMD EPYC).", "r²SCAN+rVV10 potentials and edges of a bulk crystal in our DFT code, 2 runs (12 atoms): 6 to 7 s each on 16 vCPUs (AMD EPYC, Intel Xeon).", "HSE06 band edges of a bulk crystal in our DFT code, 2 runs (12 atoms): 5 to 18 s each on 16 vCPUs (AMD EPYC, Intel Xeon).", "r²SCAN+rVV10 relaxation of a slab in our DFT code, 3 runs (120 to 264 atoms): 88 to 525 s each on 16 vCPUs (AMD EPYC).", "r²SCAN+rVV10 single point of a slab in our DFT code, 3 runs (120 to 264 atoms): 23 to 256 s each on 16 vCPUs (AMD EPYC, Intel Xeon)."]}